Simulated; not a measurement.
{"material": "Pnnm RuSb₂(110) on F-43m TaRuSb(110)", "family": "junctions of semiconductors and insulators", "design": {"substrate": "TaRuSb", "film": "RuSb2", "fit": 1}, "method": "One abrupt interface between two stoichiometric slabs in vacuum, at 0 K, with the film strained to the substrate. Indices are on the axes of each space group's standard setting. Each crystal was relaxed beforehand in r²SCAN+rVV10 in VASP. The learned potential PET-MAD ranked its faces and endings, and with D3 chose the arrangement, and but for magnetic metals and some other magnets set the film's thinning and inner displacements and each slab's far face, which DFT holds as they are. r²SCAN+rVV10 in our DFT code (PAW, 480 eV, dipole correction) relaxed up to 6 Å on each side of the interface, and the same atoms of each slab alone, for up to three pairs of endings. The values are those of the pair with the highest work of separation less the cost of its two cuts, which is the potential's less what the bare slabs gain in DFT. Band edges are those of the unstrained bulk crystals in HSE06, plus any spin–orbit shift from r²SCAN in VASP, lined up by the atoms' potentials in each slab's middle, and followed to the interface along any field there.", "check_against_measurements": {"summary": "The valence offsets were compared with published measurements on 103 pairs, whatever face was measured, and the conduction offsets on 40, many of them derived from measured gaps. They were 0.91 and 0.93 eV off (root mean square). Half of the valence offsets were within 0.38 eV, but 19 missed by over 1 eV, and the worst by 3.9 eV. Sorted afterwards, those with a face that is said to be made neutral by a partly filled plane, or with a warning of a field, did no better than predicting no change, and those with a gap of over 6 eV were about 1.2 eV off. The work and the dipole are unchecked. About a fifth of the library was added after this comparison: most of its magnets, ordered alloys and semimetals, every crystal of over 24 atoms, and those with Pr, Nd or a noble gas.", "properties": {"valence offset": {"bar": "missed, with a mean error in a change of 0.92 eV, against a bar of 0.35 and 1.76 for predicting no change", "least_change_taken_as_resolved": "0.95 eV"}, "conduction offset": {"bar": "missed, with a mean error in a change of 0.70 eV, against a bar of 0.35 and 1.42 for predicting no change", "least_change_taken_as_resolved": "0.95 eV"}}}, "known_limit": "Our DFT code often warns that a k-mesh, which is shifted off Γ, lacks the crystal's symmetry. For 107 bulk crystals with that warning, the HSE06 gaps were within 0.1 eV of VASP's. Its effect on the slabs is untested.", "warnings": ["Nothing tests how far the two crystals would react in time, or whether this interface could be grown. Other faces, endings or oxygen contents can give very different values."], "caution": "Some of these results are doubtful; see the notes after them.", "substrate": {"formula": "TaRuSb", "space_group": "F-43m", "lattice_lengths_A": [6.141, 6.141, 6.141], "face": "(110)", "cells_in_the_ending": 1, "outer_planes_before_relaxing": "TaRuSb, TaRuSb at 2.2 Å", "on_the_relaxed_bare_face": "each element's outermost atom lies at a depth of 0.0 Å for Sb, 0.4 Å for Ru and 0.4 Å for Ta", "hse06_gap_eV": 1.25, "r2scan_rvv10_gap_without_spin_orbit_coupling_eV": 0.86, "spin_orbit_coupling_included": true, "bare_ionisation_energy_eV": 4.77, "bare_electron_affinity_eV": 3.52}, "film": {"formula": "RuSb2", "space_group": "Pnnm", "lattice_lengths_A": [5.96, 6.696, 3.201], "face": "(110)", "cells_in_the_ending": 1, "outer_planes_before_relaxing": "Sb, Sb at 1.3 Å, Ru₂ at 2.0 Å, Sb at 2.8 Å", "on_the_relaxed_bare_face": "each element's outermost atom lies at a depth of 0.0 Å for Sb and 1.6 Å for Ru", "note": "The lattice lengths are the unstrained crystal's, and the bare levels the strained film's.", "hse06_gap_eV": 0.52, "r2scan_rvv10_gap_without_spin_orbit_coupling_eV": 0.17, "spin_orbit_coupling_included": true, "bare_ionisation_energy_eV": 4.89, "bare_electron_affinity_eV": 4.37}, "fit": "2 cells of RuSb₂(110) on 2 of TaRuSb(110), with [001] along [001], in 53.3 Å² and 126 atoms; the film is strained by −3.1% and −4.1% in the plane and +1.6% along its normal", "values": {"valence_offset_eV": 0.08, "conduction_offset_eV": -0.65, "work_of_separation_J_per_m2": 1.93, "shortest_distance_across_A": 2.51, "interface_dipole_eV": 0.2, "alignment": "between types I and II, as the two valence edges are nearly level"}, "standard_errors": {}, "definitions": {"valence_offset_eV": "The film's valence edge less the substrate's.", "conduction_offset_eV": "The film's conduction edge less the substrate's.", "work_of_separation_J_per_m2": "The energy to part the interface into two relaxed slabs, with the film still strained.", "shortest_distance_across_A": "The shortest distance between an atom of the substrate and one of the film.", "interface_dipole_eV": "How far joining raises the film's levels against the substrate's, from where a common vacuum level puts them."}, "search": ["the learned potential PET-MAD, with D3's dispersion, relaxed 32 placings, and has a work of separation of 2.00 J/m² for this one", "TaRuSb ends, before relaxing and in one cell of its face, in TaRuSb, TaRuSb at 2.2 Å", "RuSb₂ ends, before relaxing and in one cell of its face, in Sb, Sb at 1.3 Å, Ru₂ at 2.0 Å, Sb at 2.8 Å"], "other_endings": [], "bonding": "shortest distance across 2.51 Å (Sb–Ru, the film's atom first); contacts within 1.17 times their covalent radii and 0.7 Å of both atoms' shortest: Sb–Ru 5.6 per nm² at 2.51–2.86 Å, Sb–Sb 1.9 per nm² at 2.87 Å, Sb–Ta 7.5 per nm² at 2.89–3.38 Å, Ru–Ta 1.9 per nm² at 3.55 Å", "structure": {"cell_A": [[0.0, 6.141, 0.0], [-8.684, 0.0, 0.0], [0.0, 0.0, 60.48]], "symbols": "Ta Ru Sb Ta Ru Sb Ta Ru Sb Ta Ru Sb Ta Ru Sb Ta Ru Sb Ta Ru Sb Ta Ru Sb Ta Ru Sb Ta Ru Sb Ta Ru Sb Ta Ru Sb Ta Ru Sb Ta Ru Sb Ta Ru Sb Ta Ru Sb Ta Ru Sb Ta Ru Sb Ta Ru Sb Ta Ru Sb Ta Ru Sb Ta Ru Sb Sb Sb Ru Ru Sb Sb Sb Sb Ru Ru Sb Sb Sb Sb Ru Ru Sb Sb Sb Sb Ru Ru Sb Sb Sb Sb Ru Ru Sb Sb Sb Sb Ru Ru Sb Sb Sb Sb Ru Ru Sb Sb Sb Sb Ru Ru Sb Sb Sb Sb Ru Ru Sb Sb Sb Sb Ru Ru Sb Sb", "substrate_atoms": 66, "positions_from_the_learned_potential_A": [[-4.34, 6.14, 7.88], [-2.17, 4.65, 7.88], [-4.34, 2.97, 7.57], [-2.17, 3.09, 9.85], [-4.34, 1.5, 9.92], [-2.17, 0.02, 9.98], [-4.34, 6.13, 12.11], [-2.17, 4.61, 12.1], [-4.34, 3.07, 12.07], [-2.17, 3.07, 14.25], [-4.34, 1.54, 14.25], [-2.17, 0.0, 14.25], [-4.34, 0.0, 16.42], [-2.17, 4.61, 16.42], [-4.34, 3.07, 16.42], [-2.17, 3.07, 18.59], [-4.34, 1.54, 18.59], [-2.17, 0.0, 18.59], [-4.34, 0.0, 20.76], [-2.17, 4.61, 20.76], [-4.34, 3.07, 20.76], [-2.17, 3.07, 22.94], [-4.34, 1.54, 22.94], [-2.17, 0.0, 22.94], [-4.33, 6.14, 25.1], [-2.17, 4.61, 25.12], [-4.33, 3.07, 25.1], [-2.12, 3.08, 27.3], [-4.31, 1.51, 27.24], [-2.17, 6.12, 27.33], [-4.41, 0.09, 29.48], [-2.13, 4.67, 29.54], [-4.33, 3.2, 29.2], [-8.68, 6.14, 7.88], [-6.51, 4.65, 7.88], [-8.68, 2.97, 7.57], [-6.51, 3.09, 9.85], [-0.0, 1.5, 9.92], [-6.51, 0.02, 9.98], [-8.68, 6.13, 12.11], [-6.51, 4.61, 12.1], [-8.68, 3.07, 12.07], [-6.51, 3.07, 14.25], [0.0, 1.54, 14.25], [-6.51, 0.0, 14.25], [-8.68, 0.0, 16.42], [-6.51, 4.61, 16.42], [-8.68, 3.07, 16.42], [-6.51, 3.07, 18.59], [-8.68, 1.54, 18.59], [-6.51, 0.0, 18.59], [-8.68, 0.0, 20.76], [-6.51, 4.61, 20.76], [-8.68, 3.07, 20.76], [-6.51, 3.07, 22.94], [-8.68, 1.54, 22.94], [-6.51, 0.0, 22.94], [-0.01, 6.14, 25.1], [-6.52, 4.59, 25.06], [-0.01, 3.07, 25.09], [-6.55, 3.08, 27.19], [-0.04, 1.52, 27.26], [-6.52, 0.07, 27.18], [-0.0, 0.01, 29.54], [-6.57, 4.67, 29.19], [-8.67, 3.0, 29.48], [-5.04, 1.84, 52.91], [-0.4, 3.38, 52.04], [-2.36, 1.84, 51.21], [-6.6, 3.37, 51.27], [-4.21, 3.38, 50.28], [-7.2, 1.84, 49.18], [-1.3, 1.84, 48.79], [-4.3, 3.38, 47.5], [-6.22, 1.84, 46.67], [-1.88, 3.37, 46.68], [-8.14, 3.37, 45.84], [-2.4, 1.85, 44.59], [-5.18, 1.83, 44.24], [-8.14, 3.38, 42.98], [-1.37, 1.84, 42.15], [-5.72, 3.37, 42.15], [-3.29, 3.37, 41.32], [-6.24, 1.85, 40.06], [-0.34, 1.83, 39.72], [-3.29, 3.38, 38.46], [-5.21, 1.84, 37.63], [-0.87, 3.37, 37.63], [-7.13, 3.37, 36.8], [-1.44, 1.84, 35.48], [-4.22, 1.8, 35.15], [-7.29, 3.32, 34.05], [-0.46, 1.82, 33.04], [-4.85, 3.36, 33.16], [-2.39, 3.46, 32.13], [-5.85, 1.84, 31.24], [-5.04, 4.91, 52.91], [-0.4, 0.31, 52.04], [-2.36, 4.91, 51.21], [-6.6, 0.3, 51.27], [-4.21, 0.31, 50.28], [-7.2, 4.91, 49.18], [-1.3, 4.91, 48.79], [-4.3, 0.31, 47.5], [-6.22, 4.91, 46.67], [-1.88, 0.3, 46.68], [-8.14, 0.3, 45.84], [-2.4, 4.92, 44.59], [-5.18, 4.9, 44.24], [-8.14, 0.31, 42.98], [-1.37, 4.91, 42.15], [-5.72, 0.3, 42.15], [-3.29, 0.3, 41.32], [-6.24, 4.92, 40.06], [-0.34, 4.9, 39.72], [-3.29, 0.31, 38.46], [-5.21, 4.91, 37.63], [-0.87, 0.3, 37.63], [-7.13, 0.3, 36.8], [-1.42, 4.92, 35.49], [-4.21, 4.91, 35.16], [-7.2, 0.4, 34.03], [-0.3, 4.97, 33.08], [-4.77, 0.26, 33.03], [-2.3, 0.28, 31.8], [-6.47, 4.91, 31.69]], "relaxed_positions_A": [[-4.34, 6.14, 7.88], [-2.17, 4.65, 7.88], [-4.34, 2.97, 7.57], [-2.17, 3.09, 9.85], [-4.34, 1.5, 9.92], [-2.17, 0.02, 9.98], [-4.34, 6.13, 12.11], [-2.17, 4.61, 12.1], [-4.34, 3.07, 12.07], [-2.17, 3.07, 14.25], [-4.34, 1.54, 14.25], [-2.17, 0.0, 14.25], [-4.34, 0.0, 16.42], [-2.17, 4.61, 16.42], [-4.34, 3.07, 16.42], [-2.17, 3.07, 18.59], [-4.34, 1.54, 18.59], [-2.17, 0.0, 18.59], [-4.34, 0.0, 20.76], [-2.17, 4.61, 20.76], [-4.34, 3.07, 20.76], [-2.17, 3.07, 22.94], [-4.34, 1.54, 22.94], [-2.17, 0.0, 22.94], [-4.32, 6.13, 25.11], [-2.15, 4.61, 25.14], [-4.32, 3.07, 25.1], [-2.1, 3.08, 27.31], [-4.29, 1.52, 27.26], [-2.15, 6.13, 27.35], [-4.41, 0.08, 29.53], [-2.12, 4.73, 29.61], [-4.24, 3.19, 29.25], [-8.68, 6.14, 7.88], [-6.51, 4.65, 7.88], [-8.68, 2.97, 7.57], [-6.51, 3.09, 9.85], [-0.0, 1.5, 9.92], [-6.51, 0.02, 9.98], [-8.68, 6.13, 12.11], [-6.51, 4.61, 12.1], [-8.68, 3.07, 12.07], [-6.51, 3.07, 14.25], [0.0, 1.54, 14.25], [-6.51, 0.0, 14.25], [-8.68, 0.0, 16.42], [-6.51, 4.61, 16.42], [-8.68, 3.07, 16.42], [-6.51, 3.07, 18.59], [-8.68, 1.54, 18.59], [-6.51, 0.0, 18.59], [-8.68, 0.0, 20.76], [-6.51, 4.61, 20.76], [-8.68, 3.07, 20.76], [-6.51, 3.07, 22.94], [-8.68, 1.54, 22.94], [-6.51, 0.0, 22.94], [0.0, 6.14, 25.11], [-6.51, 4.59, 25.08], [0.0, 3.06, 25.1], [-6.53, 3.05, 27.21], [-0.01, 1.53, 27.3], [-6.5, 0.04, 27.2], [0.06, -0.02, 29.59], [-6.52, 4.6, 29.2], [-8.72, 2.99, 29.54], [-5.14, 1.92, 52.91], [-0.5, 3.45, 52.04], [-2.46, 1.92, 51.21], [-6.7, 3.45, 51.27], [-4.31, 3.45, 50.28], [-7.3, 1.92, 49.18], [-1.4, 1.92, 48.79], [-4.4, 3.46, 47.51], [-6.32, 1.91, 46.68], [-1.98, 3.45, 46.68], [-8.24, 3.44, 45.85], [-2.5, 1.93, 44.59], [-5.28, 1.9, 44.24], [-8.24, 3.46, 42.98], [-1.47, 1.91, 42.15], [-5.82, 3.45, 42.15], [-3.39, 3.44, 41.32], [-6.34, 1.93, 40.06], [-0.44, 1.9, 39.72], [-3.39, 3.46, 38.46], [-5.31, 1.91, 37.63], [-0.97, 3.45, 37.63], [-7.23, 3.44, 36.8], [-1.55, 1.91, 35.49], [-4.33, 1.88, 35.15], [-7.39, 3.4, 34.03], [-0.6, 1.92, 33.03], [-4.97, 3.41, 33.14], [-2.51, 3.55, 32.17], [-5.93, 1.91, 31.18], [-5.14, 4.99, 52.91], [-0.5, 0.38, 52.04], [-2.46, 4.99, 51.21], [-6.7, 0.38, 51.27], [-4.31, 0.38, 50.28], [-7.3, 4.99, 49.18], [-1.4, 4.99, 48.79], [-4.4, 0.39, 47.51], [-6.32, 4.98, 46.68], [-1.98, 0.38, 46.68], [-8.24, 0.37, 45.85], [-2.5, 5.0, 44.59], [-5.28, 4.97, 44.24], [-8.24, 0.39, 42.98], [-1.47, 4.98, 42.15], [-5.82, 0.38, 42.15], [-3.39, 0.37, 41.32], [-6.34, 5.0, 40.06], [-0.44, 4.97, 39.72], [-3.39, 0.39, 38.46], [-5.31, 4.98, 37.63], [-0.97, 0.38, 37.63], [-7.23, 0.37, 36.8], [-1.53, 4.99, 35.5], [-4.33, 4.98, 35.15], [-7.32, 0.47, 34.02], [-0.45, 5.05, 33.1], [-4.88, 0.36, 33.04], [-2.42, 0.34, 31.85], [-6.54, 5.03, 31.67]], "largest_force_eV_per_A": 0.04}, "notes_on_the_results": {"warnings": ["The slab of TaRuSb carries a field, by which its levels are put 0.14 eV lower at the interface than in its middle. The values are less sure for that.", "Alone, the slab of TaRuSb has states deep in its gap, as a face that isn't fully reconstructed does. Its bare levels, the dipole and the work may therefore be far from a real surface's, and so may the line-up where the crystals hardly bond.", "Alone, the slab of RuSb₂ has states deep in its gap, as a face that isn't fully reconstructed does. Its bare levels, the dipole and the work may therefore be far from a real surface's, and so may the line-up where the crystals hardly bond.", "The joined cell has rearranged, moving an atom of Sb in RuSb₂ by 1.4 Å, and another search could end elsewhere.", "Alone, the slab of RuSb₂ has rearranged, moving an atom of Sb by 1.3 Å, much as in the joined cell. Its bare levels are that slab's, and the work is measured against it."]}, "run_times": ["structure search with the learned potential PET-MAD and D3 (126 atoms): 176 s on 16 vCPUs (AMD EPYC).", "r²SCAN+rVV10 potentials and edges of a bulk crystal in our DFT code, 2 runs (3 to 6 atoms): 5 s each on 16 vCPUs (AMD EPYC).", "HSE06 band edges of a bulk crystal in our DFT code, 2 runs (3 to 6 atoms): 8 to 38 s each on 16 vCPUs (AMD EPYC, Intel Xeon).", "r²SCAN+rVV10 relaxation of a slab in our DFT code, 3 runs (60 to 126 atoms): 84 to 525 s each on 16 vCPUs (AMD EPYC).", "r²SCAN+rVV10 single point of a slab in our DFT code, 3 runs (60 to 126 atoms): 38 to 258 s each on 16 vCPUs (AMD EPYC)."]}